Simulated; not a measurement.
{"series": "Adsorption of ammonia and the primary amines, RNH2, on hydroxylated monoclinic HfO₂(-111), with 2.3 terminal OH and 2.3 bridging OH per nm²", "what_changes": "the group R", "about": "These values are gathered from the members' own records, and the series may have further members that aren't given here. A pair of members is compared in the methods that have both. The methods disagree on it if two put it in opposite orders, each by more than any stated margin, and it's otherwise too close to tell if one is within that margin. Signs are counted likewise. A percentage is null where the mean size is within the margin. Agreement between methods doesn't show that they're right.", "quantities": [{"quantity": "adsorption energy, in eV", "methods_and_checks": ["Plane-wave PAW DFT, with one adsorbate in a periodic slab's cell. A learned potential proposed the poses, r²SCAN+rVV10 relaxed the best, and the other functionals took its lowest structure, which they relaxed again on metals and left as it was elsewhere, so another form may be lower in them. Each value is for the lowest structure found in which the adsorbate stays whole, counted from the clean slab and the free adsorbate, and is negative for binding. A member that reacted in every start, or in effect in its lowest structure, is missing. Reactions weren't searched for and no barrier was calculated, so a member with no remark on a lower product may be only metastable too. Members can also differ in their cell, as each one's coverage shows, and unlike surfaces in their slab's thickness and in how fully they're ended."], "members": [{"member": "NH3", "note": "0.8 per nm²; N bonded to the surface's Hf at 2.35 Å, hydrogen-bonded; its class is unchecked against measurements", "r²SCAN+rVV10": -1.47, "rev-vdW-DF2": -1.32, "RPBE-D3": -1.26, "HSE06-D3": -1.44, "ωB97M-V": -1.49}, {"member": "MeNH2", "note": "0.8 per nm²; N bonded to the surface's Hf at 2.35 Å, hydrogen-bonded; its class is unchecked against measurements", "r²SCAN+rVV10": -1.59, "rev-vdW-DF2": -1.44, "RPBE-D3": -1.39, "HSE06-D3": -1.59, "ωB97M-V": -1.63}, {"member": "EtNH2", "note": "0.8 per nm²; N bonded to the surface's Hf at 2.35 Å, hydrogen-bonded; its class is unchecked against measurements", "r²SCAN+rVV10": -1.63, "rev-vdW-DF2": -1.47, "RPBE-D3": -1.44, "HSE06-D3": -1.64, "ωB97M-V": -1.67}, {"member": "BuNH2", "note": "0.8 per nm²; N bonded to the surface's Hf at 2.37 Å, hydrogen-bonded; its class is unchecked against measurements", "r²SCAN+rVV10": -1.76, "rev-vdW-DF2": -1.53, "RPBE-D3": -1.55, "HSE06-D3": -1.78, "ωB97M-V": -1.83}, {"member": "tBuNH2", "note": "0.8 per nm²; N bonded to the surface's Hf at 2.41 Å, hydrogen-bonded; its class is unchecked against measurements", "r²SCAN+rVV10": -1.61, "rev-vdW-DF2": -1.38, "RPBE-D3": -1.4, "HSE06-D3": -1.64, "ωB97M-V": -1.66}, {"member": "aniline", "note": "0.8 per nm²; N bonded to the surface's Hf at 2.41 Å, hydrogen-bonded; its class is unchecked against measurements", "r²SCAN+rVV10": -1.69, "rev-vdW-DF2": -1.47, "RPBE-D3": -1.49, "HSE06-D3": -1.76, "ωB97M-V": -1.82}], "agreement": {"margin": 0.05, "all methods": {"on_each_member's_sign": {"agree": 6, "disagree": 0}, "on_each_pair's_order": {"agree": 9, "disagree": 0, "too_close_to_tell": 6}}, "rev-vdW-DF2 against r²SCAN+rVV10": {"on_each_member's_sign": {"agree": 6, "disagree": 0}, "on_each_pair's_order": {"agree": 10, "disagree": 0, "too_close_to_tell": 5}, "mean_difference": 0.19, "mean_absolute_difference_as_percent_of_the_mean_size": 11.7, "mean_absolute_difference_in_changes_between_members_as_percent_of_their_mean_size": 39.5}, "RPBE-D3 against r²SCAN+rVV10": {"on_each_member's_sign": {"agree": 6, "disagree": 0}, "on_each_pair's_order": {"agree": 11, "disagree": 0, "too_close_to_tell": 4}, "mean_difference": 0.203, "mean_absolute_difference_as_percent_of_the_mean_size": 12.5, "mean_absolute_difference_in_changes_between_members_as_percent_of_their_mean_size": 7.9}, "HSE06-D3 against r²SCAN+rVV10": {"on_each_member's_sign": {"agree": 6, "disagree": 0}, "on_each_pair's_order": {"agree": 11, "disagree": 0, "too_close_to_tell": 4}, "mean_difference": -0.0167, "mean_absolute_difference_as_percent_of_the_mean_size": 1.6, "mean_absolute_difference_in_changes_between_members_as_percent_of_their_mean_size": 33.9}, "ωB97M-V against r²SCAN+rVV10": {"on_each_member's_sign": {"agree": 6, "disagree": 0}, "on_each_pair's_order": {"agree": 11, "disagree": 0, "too_close_to_tell": 4}, "mean_difference": -0.0583, "mean_absolute_difference_as_percent_of_the_mean_size": 3.6, "mean_absolute_difference_in_changes_between_members_as_percent_of_their_mean_size": 36.7}}}]}